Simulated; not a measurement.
{"material": "P6/mmm YSi₂(10-10) on R3m InGaZnO₄(11-20)", "family": "metals on semiconductors and insulators", "design": {"substrate": "InGaZnO4", "film": "YSi2 P6/mmm", "fit": 1}, "method": "One abrupt interface between two stoichiometric slabs in vacuum, at 0 K, with the film strained to the substrate. Indices are on the axes of each space group's standard setting. Each crystal was relaxed beforehand in r²SCAN+rVV10 in VASP. The learned potential PET-MAD ranked its faces and endings, and with D3 chose the arrangement, and but for magnetic metals and some other magnets set the film's thinning and inner displacements and each slab's far face, which DFT holds as they are. r²SCAN+rVV10 in our DFT code (PAW, 480 eV, dipole correction) relaxed up to 6 Å on each side of the interface, and the same atoms of each slab alone, for up to three pairs of endings. The values are those of the pair with the highest work of separation less the cost of its two cuts, which is the potential's less what the bare slabs gain in DFT. Band edges are those of the unstrained bulk crystals in HSE06, plus any spin–orbit shift from r²SCAN in VASP, lined up by the atoms' potentials in each slab's middle, and followed to the interface along any field there.", "check_against_measurements": {"summary": "The barriers were compared with published measurements on 249 pairs, whatever face was measured and with a pair's two barriers related by its measured gap, and were 0.45 eV off for electrons and 0.53 for holes (root mean square), with the largest misses on wide gaps. Their differences between two substrates under one metal beat predicting none, though for electrons only narrowly without the gaps of over 5 eV, but those between two metals on one substrate didn't: they were 0.44 eV off against 0.38, though 70% of those measured at 0.2 eV or more had the right sign. The works were compared with those of 62 pairs, mostly from liquid drops on ceramics or glass and then raised by 28% (the median by which the solid metals' calculated surface energies exceed their liquids' measured surface tensions), and were 0.76 J/m² too high on average, most of all on nitrides, SiC and diamond, and their differences were worse than predicting none (1.04 against 0.54 J/m²). The dipole is unchecked. Where two metals' barriers were calculated to differ by 0.65 eV or more, the measured difference was typically a third of that, so a ranking of metals is the calculation's, and may not hold in real contacts. The 25 electron barriers that were calculated at 0.6 eV or less, with 1.5 eV or more for holes, were 0.5 eV too low on average. About a fifth of the library was added after this comparison: most of its magnets, ordered alloys and semimetals, every crystal of over 24 atoms, and those with Pr, Nd or a noble gas. Eleven electron barriers with those metals, seven of them Cr's, were then 0.77 eV off, or 0.43 without Cr on BN, which was 2.2 eV too low. Three more were stopped unfinished.", "properties": {"electron barrier": {"bar": "missed, with an error in a change of substrate of 0.63 eV, against a bar of 0.40 and 1.31 for predicting no change", "least_change_taken_as_resolved": "0.65 eV"}, "hole barrier": {"bar": "missed, with an error in a change of substrate of 0.80 eV, against a bar of 0.40 and 1.71 for predicting no change", "least_change_taken_as_resolved": "0.8 eV"}}, "failed": {"a barrier's change between two metals on one substrate": "an error of 0.44 eV, against a bar of 0.40 and 0.38 for predicting no change", "work of separation": "an error in a change of 1.04 J/m², against a bar of 0.45 and 0.54 for predicting no change"}}, "known_limit": "Against measurements of liquid metals on crystals with a gap, this method's works of separation did worse than predicting no change. They are those of ideal, clean faces, and can be many times the measured ones, above all on diamond, SiC and nitrides. Our DFT code often warns that a k-mesh, which is shifted off Γ, lacks the crystal's symmetry. For 107 bulk crystals with that warning, the HSE06 gaps were within 0.1 eV of VASP's. Its effect on the slabs is untested.", "warnings": ["InGaZnO₄ is a small ordered cell, which stands for a crystal whose mixed atoms are usually disordered. Its gap and band edges may differ from a random one's by a few tenths of an eV.", "Nothing tests how far the two crystals would react in time, or whether this interface could be grown. Other faces, endings or oxygen contents can give very different values."], "caution": "Some of these results are doubtful; see the notes after them.", "substrate": {"formula": "InGaZnO4", "space_group": "R3m", "lattice_lengths_A": [3.31, 3.31, 25.721], "face": "(11-20)", "cells_in_the_ending": 1, "outer_planes_before_relaxing": "InGaZnO₄, InGaZnO₄ at 1.7 Å", "on_the_relaxed_bare_face": "each element's outermost atom lies at a depth of 0.0 Å for O, 0.3 Å for In, 0.3 Å for Ga and 0.4 Å for Zn", "hse06_gap_eV": 2.99, "r2scan_rvv10_gap_without_spin_orbit_coupling_eV": 1.71, "spin_orbit_coupling_included": true, "bare_ionisation_energy_eV": 7.15, "bare_electron_affinity_eV": 4.16}, "film": {"formula": "YSi2", "space_group": "P6/mmm", "lattice_lengths_A": [4.067, 4.067, 3.975], "face": "(10-10)", "cells_in_the_ending": 1, "outer_planes_before_relaxing": "Si, Y at 1.2 Å, Si at 2.3 Å", "on_the_relaxed_bare_face": "each element's outermost atom lies at a depth of 0.0 Å for Si and 1.1 Å for Y", "note": "The lattice lengths are the unstrained crystal's, and the bare levels the strained film's.", "bare_work_function_eV": 4.65}, "fit": "9 cells of YSi₂(10-10) on 3 of InGaZnO₄(11-20), with [1-216] along [1-10-1], in 147.5 Å² and 339 atoms; the film is strained by +3.0% and −1.7% in the plane and −0.9% along its normal", "values": {"electron_barrier_eV": -0.06, "hole_barrier_eV": 3.04, "work_of_separation_J_per_m2": 1.38, "shortest_distance_across_A": 1.68, "interface_dipole_eV": 0.55}, "standard_errors": {"electron_barrier_eV": 0.2, "hole_barrier_eV": 0.2, "interface_dipole_eV": 0.2}, "definitions": {"electron_barrier_eV": "The substrate's conduction edge less the Fermi level.", "hole_barrier_eV": "The Fermi level less the substrate's valence edge.", "work_of_separation_J_per_m2": "The energy to part the interface into two relaxed slabs, with the film still strained.", "shortest_distance_across_A": "The shortest distance between an atom of the substrate and one of the film.", "interface_dipole_eV": "How far joining raises the film's levels against the substrate's, from where a common vacuum level puts them.", "standard_errors": "Rough allowances for tied endings, a field in a slab, charge in r²SCAN's bands or a semimetal's gap on the k-mesh. They aren't statistical, and leave out the method's own error."}, "search": ["the learned potential PET-MAD, with D3's dispersion, relaxed 32 placings, and has a work of separation of 1.48 J/m² for this one", "InGaZnO₄ ends, before relaxing and in one cell of its face, in InGaZnO₄, InGaZnO₄ at 1.7 Å", "YSi₂ ends, before relaxing and in one cell of its face, in Si, Y at 1.2 Å, Si at 2.3 Å"], "other_endings": [], "bonding": "shortest distance across 1.68 Å (Si–O, the film's atom first); contacts within 1.17 times their covalent radii and 0.7 Å of both atoms' shortest: Si–O 5.4 per nm² at 1.68–1.79 Å, Y–O 2.0 per nm² at 2.25–2.56 Å, Si–Zn 0.7 per nm² at 2.44 Å, Si–Ga 0.7 per nm² at 2.44 Å, Si–In 0.7 per nm² at 2.77 Å, Y–Ga 0.7 per nm² at 3.04 Å, Y–Zn 0.7 per nm² at 3.05 Å, Y–In 0.7 per nm² at 3.21 Å", "structure": {"cell_A": [[1.911, 8.574, 0.0], [-17.199, 0.0, 0.0], [0.0, 0.0, 44.8]], "symbols": "Zn In Ga O O O O Zn In Ga O O O O Zn In Ga O O O O Zn In Ga O O O O Zn In Ga O O O O Zn In Ga O O O O Zn In Ga O O O O Zn In Ga O O O O Zn In Ga O O O O Zn In Ga O O O O Zn In Ga O O O O Zn In Ga O O O O Zn In Ga O O O O Zn In Ga O O O O Zn In Ga O O O O Zn In Ga O O O O Zn In Ga O O O O Zn In Ga O O O O Zn In Ga O O O O Zn In Ga O O O O Zn In Ga O O O O Zn In Ga O O O O Zn In Ga O O O O Zn In Ga O O O O Zn In Ga O O O O Zn In Ga O O O O Zn In Ga O O O O Zn In Ga O O O O Zn In Ga O O O O Zn In Ga O O O O Zn In Ga O O O O Zn In Ga O O O O Zn In Ga O O O O Si Y Si Si Y Si Si Y Si Si Y Si Si Y Si Si Y Si Si Y Si Si Y Si Si Y Si Si Y Si Si Y Si Si Y Si Si Y Si Si Y Si Si Y Si Si Y Si Si Y Si Si Y Si Si Y Si Si Y Si Si Y Si Si Y Si Si Y Si Si Y Si Si Y Si Si Y Si Si Y Si Si Y Si Si Y Si Si Y Si Si Y Si Si Y Si Si Y Si Si Y Si Si Y Si Si Y Si", "substrate_atoms": 231, "positions_from_the_learned_potential_A": [[-5.37, 0.28, 7.21], [-9.53, 3.44, 7.1], [-7.84, 6.02, 7.11], [-9.68, 5.73, 6.98], [-7.63, 7.83, 6.87], [-7.58, 4.18, 6.84], [-5.42, 2.14, 6.95], [-6.64, 8.57, 8.49], [-6.66, 3.05, 8.51], [-4.81, 6.09, 8.59], [-6.7, 6.1, 8.66], [-4.71, 8.07, 8.48], [-10.59, 4.14, 8.82], [-8.55, 2.0, 8.51], [-3.8, 8.55, 10.26], [-9.55, 2.96, 10.27], [-7.65, 6.05, 10.27], [-9.55, 6.18, 10.25], [-7.6, 8.07, 10.2], [-7.68, 4.1, 10.24], [-5.75, 1.94, 10.24], [-8.6, 0.01, 11.9], [-6.69, 3.03, 11.9], [-4.78, 6.06, 11.9], [-6.69, 6.07, 11.9], [-4.78, 8.02, 11.9], [-10.51, 4.11, 11.9], [-8.6, 1.97, 11.9], [-5.73, 0.01, 13.55], [-9.55, 3.03, 13.55], [-7.64, 6.06, 13.55], [-9.55, 6.07, 13.55], [-7.64, 8.02, 13.55], [-7.64, 4.11, 13.55], [-5.73, 1.97, 13.55], [-8.6, 0.01, 15.21], [-6.69, 3.03, 15.21], [-4.78, 6.06, 15.21], [-6.69, 6.07, 15.21], [-4.78, 8.02, 15.21], [-10.51, 4.11, 15.21], [-8.6, 1.97, 15.21], [-5.73, 0.01, 16.86], [-9.55, 3.03, 16.86], [-7.64, 6.06, 16.86], [-9.55, 6.07, 16.86], [-7.64, 8.02, 16.86], [-7.64, 4.11, 16.86], [-5.73, 1.97, 16.86], [-8.6, 0.01, 18.52], [-6.69, 3.03, 18.52], [-4.78, 6.06, 18.52], [-6.69, 6.07, 18.52], [-4.78, 8.02, 18.52], [-10.51, 4.11, 18.52], [-8.6, 1.97, 18.52], [-3.81, 8.53, 20.18], [-9.54, 3.06, 20.15], [-7.62, 6.03, 20.16], [-9.53, 6.06, 20.15], [-7.64, 8.0, 20.15], [-7.63, 4.1, 20.19], [-5.76, 1.93, 20.2], [-8.55, 0.01, 21.68], [-6.71, 3.05, 21.85], [-4.72, 5.97, 21.89], [-6.71, 6.05, 21.87], [-4.78, 7.92, 21.88], [-10.42, 4.13, 21.86], [-8.57, 1.97, 21.83], [-6.15, 0.01, 23.6], [-9.52, 2.96, 23.52], [-7.67, 5.97, 23.47], [-9.58, 6.21, 23.47], [-7.79, 8.17, 23.33], [-7.68, 4.08, 23.66], [-5.72, 1.96, 23.42], [-16.83, 0.28, 7.21], [-3.8, 3.44, 7.1], [-2.1, 6.02, 7.11], [-3.95, 5.73, 6.98], [-1.9, 7.83, 6.87], [-1.84, 4.18, 6.84], [0.31, 2.14, 6.95], [-0.9, 8.57, 8.49], [-0.93, 3.05, 8.51], [0.92, 6.09, 8.59], [-0.96, 6.1, 8.66], [1.03, 8.07, 8.48], [-4.85, 4.14, 8.82], [-2.82, 2.0, 8.51], [-15.27, 8.55, 10.26], [-3.82, 2.96, 10.27], [-1.92, 6.05, 10.27], [-3.82, 6.18, 10.25], [-1.86, 8.07, 10.2], [-1.95, 4.1, 10.24], [-0.02, 1.94, 10.24], [-2.87, 0.01, 11.9], [-0.96, 3.03, 11.9], [0.96, 6.06, 11.9], [-0.96, 6.07, 11.9], [0.96, 8.02, 11.9], [-4.78, 4.11, 11.9], [-2.87, 1.97, 11.9], [-0.0, 0.01, 13.55], [-3.82, 3.03, 13.55], [-1.91, 6.06, 13.55], [-3.82, 6.07, 13.55], [-1.91, 8.02, 13.55], [-1.91, 4.11, 13.55], [0.0, 1.97, 13.55], [-2.87, 0.01, 15.21], [-0.96, 3.03, 15.21], [0.96, 6.06, 15.21], [-0.96, 6.07, 15.21], [0.96, 8.02, 15.21], [-4.78, 4.11, 15.21], [-2.87, 1.97, 15.21], [-0.0, 0.01, 16.86], [-3.82, 3.03, 16.86], [-1.91, 6.06, 16.86], [-3.82, 6.07, 16.86], [-1.91, 8.02, 16.86], [-1.91, 4.11, 16.86], [0.0, 1.97, 16.86], [-2.87, 0.01, 18.52], [-0.96, 3.03, 18.52], [0.96, 6.06, 18.52], [-0.96, 6.07, 18.52], [0.96, 8.02, 18.52], [-4.78, 4.11, 18.52], [-2.87, 1.97, 18.52], [-0.03, 0.01, 20.13], [-3.86, 3.0, 20.14], [-1.91, 6.08, 20.19], [-3.82, 6.09, 20.19], [-1.87, 8.03, 20.23], [-1.94, 4.13, 20.14], [0.04, 1.98, 20.15], [-2.89, 0.1, 21.88], [-0.91, 3.13, 21.68], [0.95, 6.03, 21.78], [-0.97, 5.94, 21.91], [0.88, 8.01, 21.79], [-4.85, 4.05, 21.76], [-2.84, 2.09, 21.87], [-15.03, 8.47, 23.19], [-3.69, 3.27, 23.46], [-1.76, 5.89, 23.65], [-3.61, 5.53, 23.43], [-2.17, 8.09, 23.38], [-1.46, 3.87, 23.76], [-0.17, 1.82, 23.2], [-11.1, 0.28, 7.21], [-15.26, 3.44, 7.1], [-13.57, 6.02, 7.11], [-15.42, 5.73, 6.98], [-13.36, 7.83, 6.87], [-13.31, 4.18, 6.84], [-11.15, 2.14, 6.95], [-12.37, 8.57, 8.49], [-12.4, 3.05, 8.51], [-10.54, 6.09, 8.59], [-12.43, 6.1, 8.66], [-10.44, 8.07, 8.48], [0.88, 4.14, 8.82], [-14.29, 2.0, 8.51], [-9.53, 8.55, 10.26], [-15.29, 2.96, 10.27], [-13.38, 6.05, 10.27], [-15.28, 6.18, 10.25], [-13.33, 8.07, 10.2], [-13.41, 4.1, 10.24], [-11.49, 1.94, 10.24], [-14.33, 0.01, 11.9], [-12.42, 3.03, 11.9], [-10.51, 6.06, 11.9], [-12.42, 6.07, 11.9], [-10.51, 8.02, 11.9], [-16.24, 4.11, 11.9], [-14.33, 1.97, 11.9], [-11.47, 0.01, 13.55], [-15.29, 3.03, 13.55], [-13.38, 6.06, 13.55], [-15.29, 6.07, 13.55], [-13.38, 8.02, 13.55], [-13.38, 4.11, 13.55], [-11.47, 1.97, 13.55], [-14.33, 0.01, 15.21], [-12.42, 3.03, 15.21], [-10.51, 6.06, 15.21], [-12.42, 6.07, 15.21], [-10.51, 8.02, 15.21], [-16.24, 4.11, 15.21], [-14.33, 1.97, 15.21], [-11.47, 0.01, 16.86], [-15.29, 3.03, 16.86], [-13.38, 6.06, 16.86], [-15.29, 6.07, 16.86], [-13.38, 8.02, 16.86], [-13.38, 4.11, 16.86], [-11.47, 1.97, 16.86], [-14.33, 0.01, 18.52], [-12.42, 3.03, 18.52], [-10.51, 6.06, 18.52], [-12.42, 6.07, 18.52], [-10.51, 8.02, 18.52], [-16.24, 4.11, 18.52], [-14.33, 1.97, 18.52], [-11.43, 0.04, 20.11], [-15.25, 3.08, 20.16], [-13.37, 6.06, 20.19], [-15.29, 6.06, 20.16], [-13.4, 8.02, 20.19], [-13.35, 4.14, 20.18], [-11.45, 2.0, 20.19], [-14.21, 0.12, 21.63], [-12.38, 3.13, 21.81], [-10.48, 6.07, 21.77], [-12.36, 6.05, 21.85], [-10.46, 8.05, 21.76], [-16.18, 4.1, 21.9], [-14.29, 2.06, 21.82], [-11.8, 0.12, 23.53], [-15.2, 3.03, 23.61], [-12.94, 5.95, 23.68], [-14.95, 6.23, 23.16], [-13.05, 8.3, 23.44], [-13.23, 4.03, 23.62], [-11.46, 2.06, 23.44], [-11.46, 1.2, 37.96], [-9.97, 3.58, 36.89], [-7.42, 2.15, 35.68], [-9.44, 1.67, 34.51], [-7.95, 4.06, 33.31], [-9.44, 1.67, 32.19], [-11.45, 1.2, 31.05], [-9.98, 3.55, 29.96], [-7.56, 2.18, 28.65], [-9.49, 1.7, 26.14], [-7.81, 4.05, 26.12], [-8.74, 0.16, 24.59], [-15.49, 0.24, 37.96], [-14.0, 2.63, 36.89], [-11.45, 1.2, 35.68], [-13.47, 0.72, 34.51], [-11.99, 3.1, 33.31], [-13.47, 0.72, 32.19], [-15.49, 0.25, 31.05], [-13.96, 2.61, 29.92], [-11.28, 1.26, 28.65], [-13.32, 0.8, 27.44], [-12.24, 2.96, 25.31], [-14.07, 0.39, 24.77], [-0.42, 7.86, 37.96], [-0.84, 1.67, 36.89], [-15.49, 0.25, 35.68], [1.6, 8.34, 34.51], [-16.02, 2.15, 33.31], [1.6, 8.34, 32.19], [-0.41, 7.87, 31.05], [-0.84, 1.72, 29.9], [-15.28, 0.23, 28.74], [1.67, 8.33, 27.79], [-15.95, 2.05, 26.61], [1.44, 8.3, 25.53], [-4.45, 6.91, 37.96], [-4.87, 0.72, 36.89], [-0.41, 7.87, 35.68], [-2.43, 7.39, 34.51], [-2.86, 1.2, 33.31], [-2.43, 7.39, 32.19], [-4.45, 6.92, 31.05], [-4.92, 0.76, 29.89], [-0.49, 7.93, 28.76], [-2.49, 7.45, 27.58], [-2.85, 1.3, 26.6], [-2.23, 7.86, 25.09], [-8.48, 5.96, 37.96], [-6.99, 8.34, 36.89], [-4.45, 6.92, 35.68], [-6.47, 6.44, 34.51], [-6.89, 0.25, 33.31], [-6.46, 6.44, 32.19], [-8.48, 5.96, 31.05], [-7.02, 8.36, 29.9], [-4.44, 6.83, 28.73], [-6.59, 6.42, 27.72], [-6.75, 0.25, 26.61], [-6.33, 6.54, 25.44], [-12.52, 5.01, 37.96], [-11.03, 7.39, 36.89], [-8.48, 5.97, 35.68], [-10.5, 5.48, 34.51], [-9.02, 7.87, 33.31], [-10.5, 5.48, 32.19], [-12.52, 5.01, 31.05], [-10.99, 7.37, 29.87], [-8.63, 5.82, 28.7], [-10.57, 5.22, 27.41], [-9.09, 7.76, 26.59], [-10.41, 5.56, 24.96], [0.65, 4.05, 37.96], [-15.06, 6.44, 36.89], [-12.52, 5.01, 35.68], [-14.53, 4.53, 34.51], [-13.05, 6.91, 33.31], [-14.53, 4.53, 32.19], [0.65, 4.06, 31.05], [-15.03, 6.41, 29.91], [-12.54, 4.88, 28.71], [-14.52, 4.53, 27.35], [-12.92, 6.88, 26.61], [-15.18, 6.04, 24.86], [-3.39, 3.1, 37.96], [-1.9, 5.48, 36.89], [0.65, 4.06, 35.68], [-1.37, 3.58, 34.51], [0.11, 5.96, 33.31], [-1.37, 3.58, 32.19], [-3.39, 3.11, 31.05], [-1.88, 5.5, 29.93], [0.68, 4.08, 28.67], [-1.41, 3.64, 27.48], [-0.14, 6.07, 26.59], [-0.71, 2.59, 24.6], [-7.42, 2.15, 37.96], [-5.93, 4.53, 36.89], [-3.38, 3.11, 35.68], [-5.4, 2.63, 34.51], [-3.92, 5.01, 33.31], [-5.4, 2.62, 32.19], [-7.42, 2.15, 31.05], [-5.99, 4.52, 29.94], [-3.41, 3.22, 28.73], [-5.4, 2.73, 27.59], [-3.93, 5.12, 26.29], [-5.53, 2.37, 25.09]], "relaxed_positions_A": [[-5.37, 0.28, 7.21], [-9.53, 3.44, 7.1], [-7.84, 6.02, 7.11], [-9.68, 5.73, 6.98], [-7.63, 7.83, 6.87], [-7.58, 4.18, 6.84], [-5.42, 2.14, 6.95], [-6.64, 8.57, 8.49], [-6.66, 3.05, 8.51], [-4.81, 6.09, 8.59], [-6.7, 6.1, 8.66], [-4.71, 8.07, 8.48], [-10.59, 4.14, 8.82], [-8.55, 2.0, 8.51], [-3.8, 8.55, 10.26], [-9.55, 2.96, 10.27], [-7.65, 6.05, 10.27], [-9.55, 6.18, 10.25], [-7.6, 8.07, 10.2], [-7.68, 4.1, 10.24], [-5.75, 1.94, 10.24], [-8.6, 0.01, 11.9], [-6.69, 3.03, 11.9], [-4.78, 6.06, 11.9], [-6.69, 6.07, 11.9], [-4.78, 8.02, 11.9], [-10.51, 4.11, 11.9], [-8.6, 1.97, 11.9], [-5.73, 0.01, 13.55], [-9.55, 3.03, 13.55], [-7.64, 6.06, 13.55], [-9.55, 6.07, 13.55], [-7.64, 8.02, 13.55], [-7.64, 4.11, 13.55], [-5.73, 1.97, 13.55], [-8.6, 0.01, 15.21], [-6.69, 3.03, 15.21], [-4.78, 6.06, 15.21], [-6.69, 6.07, 15.21], [-4.78, 8.02, 15.21], [-10.51, 4.11, 15.21], [-8.6, 1.97, 15.21], [-5.73, 0.01, 16.86], [-9.55, 3.03, 16.86], [-7.64, 6.06, 16.86], [-9.55, 6.07, 16.86], [-7.64, 8.02, 16.86], [-7.64, 4.11, 16.86], [-5.73, 1.97, 16.86], [-8.6, 0.01, 18.52], [-6.69, 3.03, 18.52], [-4.78, 6.06, 18.52], [-6.69, 6.07, 18.52], [-4.78, 8.02, 18.52], [-10.51, 4.11, 18.52], [-8.6, 1.97, 18.52], [-3.81, 8.55, 20.19], [-9.54, 3.05, 20.17], [-7.63, 6.03, 20.17], [-9.53, 6.06, 20.14], [-7.65, 8.0, 20.13], [-7.63, 4.1, 20.18], [-5.77, 1.94, 20.18], [-8.56, 0.01, 21.67], [-6.73, 3.07, 21.87], [-4.72, 5.98, 21.88], [-6.72, 6.05, 21.86], [-4.79, 7.92, 21.84], [-10.41, 4.13, 21.85], [-8.57, 1.96, 21.81], [-6.21, 0.04, 23.59], [-9.52, 2.93, 23.54], [-7.65, 5.96, 23.51], [-9.59, 6.2, 23.49], [-7.79, 8.17, 23.32], [-7.7, 4.07, 23.64], [-5.71, 1.97, 23.42], [-16.83, 0.28, 7.21], [-3.8, 3.44, 7.1], [-2.1, 6.02, 7.11], [-3.95, 5.73, 6.98], [-1.9, 7.83, 6.87], [-1.84, 4.18, 6.84], [0.31, 2.14, 6.95], [-0.9, 8.57, 8.49], [-0.93, 3.05, 8.51], [0.92, 6.09, 8.59], [-0.96, 6.1, 8.66], [1.03, 8.07, 8.48], [-4.85, 4.14, 8.82], [-2.82, 2.0, 8.51], [-15.27, 8.55, 10.26], [-3.82, 2.96, 10.27], [-1.92, 6.05, 10.27], [-3.82, 6.18, 10.25], [-1.86, 8.07, 10.2], [-1.95, 4.1, 10.24], [-0.02, 1.94, 10.24], [-2.87, 0.01, 11.9], [-0.96, 3.03, 11.9], [0.96, 6.06, 11.9], [-0.96, 6.07, 11.9], [0.96, 8.02, 11.9], [-4.78, 4.11, 11.9], [-2.87, 1.97, 11.9], [0.0, 0.01, 13.55], [-3.82, 3.03, 13.55], [-1.91, 6.06, 13.55], [-3.82, 6.07, 13.55], [-1.91, 8.02, 13.55], [-1.91, 4.11, 13.55], [0.0, 1.97, 13.55], [-2.87, 0.01, 15.21], [-0.96, 3.03, 15.21], [0.96, 6.06, 15.21], [-0.96, 6.07, 15.21], [0.96, 8.02, 15.21], [-4.78, 4.11, 15.21], [-2.87, 1.97, 15.21], [0.0, 0.01, 16.86], [-3.82, 3.03, 16.86], [-1.91, 6.06, 16.86], [-3.82, 6.07, 16.86], [-1.91, 8.02, 16.86], [-1.91, 4.11, 16.86], [0.0, 1.97, 16.86], [-2.87, 0.01, 18.52], [-0.96, 3.03, 18.52], [0.96, 6.06, 18.52], [-0.96, 6.07, 18.52], [0.96, 8.02, 18.52], [-4.78, 4.11, 18.52], [-2.87, 1.97, 18.52], [-0.04, 0.02, 20.15], [-3.87, 2.99, 20.15], [-1.92, 6.09, 20.21], [-3.82, 6.09, 20.17], [-1.87, 8.04, 20.23], [-1.95, 4.13, 20.12], [0.03, 1.98, 20.12], [-2.91, 0.11, 21.93], [-0.93, 3.13, 21.68], [0.93, 6.02, 21.77], [-0.98, 5.93, 21.9], [0.87, 8.0, 21.78], [-4.86, 4.07, 21.74], [-2.86, 2.1, 21.87], [-15.03, 8.45, 23.2], [-3.7, 3.3, 23.47], [-1.74, 5.91, 23.68], [-3.58, 5.54, 23.37], [-2.21, 8.09, 23.4], [-1.47, 3.85, 23.76], [-0.22, 1.78, 23.14], [-11.1, 0.28, 7.21], [-15.26, 3.44, 7.1], [-13.57, 6.02, 7.11], [-15.42, 5.73, 6.98], [-13.36, 7.83, 6.87], [-13.31, 4.18, 6.84], [-11.15, 2.14, 6.95], [-12.37, 8.57, 8.49], [-12.4, 3.05, 8.51], [-10.54, 6.09, 8.59], [-12.43, 6.1, 8.66], [-10.44, 8.07, 8.48], [0.88, 4.14, 8.82], [-14.29, 2.0, 8.51], [-9.53, 8.55, 10.26], [-15.29, 2.96, 10.27], [-13.38, 6.05, 10.27], [-15.28, 6.18, 10.25], [-13.33, 8.07, 10.2], [-13.41, 4.1, 10.24], [-11.49, 1.94, 10.24], [-14.33, 0.01, 11.9], [-12.42, 3.03, 11.9], [-10.51, 6.06, 11.9], [-12.42, 6.07, 11.9], [-10.51, 8.02, 11.9], [-16.24, 4.11, 11.9], [-14.33, 1.97, 11.9], [-11.47, 0.01, 13.55], [-15.29, 3.03, 13.55], [-13.38, 6.06, 13.55], [-15.29, 6.07, 13.55], [-13.38, 8.02, 13.55], [-13.38, 4.11, 13.55], [-11.47, 1.97, 13.55], [-14.33, 0.01, 15.21], [-12.42, 3.03, 15.21], [-10.51, 6.06, 15.21], [-12.42, 6.07, 15.21], [-10.51, 8.02, 15.21], [-16.24, 4.11, 15.21], [-14.33, 1.97, 15.21], [-11.47, 0.01, 16.86], [-15.29, 3.03, 16.86], [-13.38, 6.06, 16.86], [-15.29, 6.07, 16.86], [-13.38, 8.02, 16.86], [-13.38, 4.11, 16.86], [-11.47, 1.97, 16.86], [-14.33, 0.01, 18.52], [-12.42, 3.03, 18.52], [-10.51, 6.06, 18.52], [-12.42, 6.07, 18.52], [-10.51, 8.02, 18.52], [-16.24, 4.11, 18.52], [-14.33, 1.97, 18.52], [-11.43, 0.05, 20.12], [-15.26, 3.07, 20.17], [-13.37, 6.06, 20.21], [-15.29, 6.05, 20.15], [-13.4, 8.02, 20.18], [-13.35, 4.13, 20.17], [-11.45, 2.0, 20.17], [-14.22, 0.11, 21.65], [-12.38, 3.12, 21.81], [-10.48, 6.07, 21.78], [-12.36, 6.04, 21.86], [-10.46, 8.04, 21.75], [-16.2, 4.08, 21.89], [-14.3, 2.05, 21.8], [-11.78, 0.12, 23.52], [-15.2, 2.99, 23.62], [-12.89, 5.87, 23.72], [-14.95, 6.2, 23.11], [-13.05, 8.32, 23.45], [-13.24, 3.98, 23.64], [-11.46, 2.04, 23.38], [-11.39, 1.18, 37.93], [-9.9, 3.57, 36.86], [-7.35, 2.14, 35.65], [-9.37, 1.66, 34.48], [-7.88, 4.05, 33.29], [-9.37, 1.66, 32.17], [-11.38, 1.19, 31.03], [-9.94, 3.52, 29.91], [-7.46, 2.15, 28.65], [-9.44, 1.68, 26.01], [-7.78, 4.03, 26.19], [-8.65, 0.1, 24.53], [-15.42, 0.23, 37.93], [-13.93, 2.62, 36.86], [-11.38, 1.19, 35.65], [-13.4, 0.71, 34.48], [-11.92, 3.09, 33.29], [-13.4, 0.71, 32.17], [-15.42, 0.24, 31.03], [-13.87, 2.61, 29.89], [-11.26, 1.22, 28.68], [-13.28, 0.75, 27.37], [-12.17, 2.89, 25.34], [-14.03, 0.37, 24.77], [-0.34, 7.85, 37.93], [-0.77, 1.66, 36.86], [-15.42, 0.24, 35.65], [1.67, 8.33, 34.48], [-15.95, 2.14, 33.29], [1.68, 8.33, 32.17], [-0.34, 7.86, 31.03], [-0.77, 1.71, 29.9], [-15.23, 0.25, 28.72], [1.71, 8.32, 27.79], [-15.94, 2.07, 26.6], [1.5, 8.29, 25.54], [-4.38, 6.9, 37.93], [-4.8, 0.71, 36.86], [-0.34, 7.86, 35.65], [-2.36, 7.38, 34.48], [-2.79, 1.19, 33.29], [-2.36, 7.38, 32.17], [-4.38, 6.91, 31.03], [-4.86, 0.74, 29.9], [-0.44, 7.9, 28.75], [-2.45, 7.43, 27.54], [-2.78, 1.26, 26.62], [-2.28, 7.89, 25.1], [-8.41, 5.95, 37.93], [-6.92, 8.33, 36.86], [-4.38, 6.91, 35.65], [-6.4, 6.43, 34.48], [-6.82, 0.24, 33.29], [-6.39, 6.42, 32.17], [-8.41, 5.95, 31.03], [-6.95, 8.33, 29.93], [-4.43, 6.84, 28.72], [-6.6, 6.42, 27.75], [-6.75, 0.22, 26.59], [-6.28, 6.48, 25.46], [-12.45, 5.0, 37.93], [-10.96, 7.38, 36.86], [-8.41, 5.95, 35.65], [-10.43, 5.47, 34.48], [-8.94, 7.86, 33.29], [-10.43, 5.47, 32.17], [-12.45, 5.0, 31.03], [-10.94, 7.37, 29.86], [-8.67, 5.79, 28.67], [-10.57, 5.15, 27.25], [-9.0, 7.75, 26.56], [-10.49, 5.57, 24.9], [0.72, 4.04, 37.93], [-14.99, 6.43, 36.86], [-12.44, 5.0, 35.65], [-14.46, 4.52, 34.48], [-12.98, 6.9, 33.29], [-14.46, 4.52, 32.17], [0.72, 4.05, 31.03], [-14.97, 6.4, 29.93], [-12.45, 4.9, 28.71], [-14.47, 4.48, 27.44], [-12.96, 6.84, 26.6], [-15.17, 6.05, 24.79], [-3.32, 3.09, 37.93], [-1.83, 5.47, 36.86], [0.72, 4.05, 35.65], [-1.3, 3.57, 34.48], [0.19, 5.95, 33.29], [-1.3, 3.57, 32.17], [-3.31, 3.1, 31.03], [-1.85, 5.49, 29.91], [0.7, 4.08, 28.68], [-1.34, 3.63, 27.44], [-0.09, 6.07, 26.57], [-0.69, 2.57, 24.56], [-7.35, 2.14, 37.93], [-5.86, 4.52, 36.86], [-3.31, 3.1, 35.65], [-5.33, 2.62, 34.48], [-3.85, 5.0, 33.29], [-5.33, 2.61, 32.17], [-7.35, 2.14, 31.03], [-5.92, 4.52, 29.93], [-3.33, 3.17, 28.7], [-5.33, 2.71, 27.53], [-3.91, 5.09, 26.39], [-5.52, 2.39, 25.09]], "largest_force_eV_per_A": 0.044}, "notes_on_the_results": {"warnings": ["The Fermi level has reached r²SCAN's own conduction band, whose carriers hold it back, so the barriers are less sure. The edges are read just behind the relaxed atoms.", "A negative barrier's size isn't reliable, since the edges were corrected after the charge had settled, and the k-mesh misses the band's extremum. It means that there is little or no barrier, and that the other is about the gap.", "The joined cell has rearranged, moving an atom of Si in YSi₂ by 1.8 Å, and another search could end elsewhere.", "The crystals have begun to react or mix, and the values include that. These atoms have lost at least half of their shortest bonds to their own crystal, and are bonded to the other: 1 Si of YSi₂ (from Si to In)."]}, "run_times": ["structure search with the learned potential PET-MAD and D3 (339 atoms): 1,294 s on 16 vCPUs (AMD EPYC).", "r²SCAN+rVV10 potentials and edges of a bulk crystal in our DFT code (7 atoms): 7 s on 16 vCPUs (AMD EPYC).", "HSE06 band edges of a bulk crystal in our DFT code (7 atoms): 10 s on 16 vCPUs (AMD EPYC).", "r²SCAN+rVV10 relaxation of a slab in our DFT code, 3 runs (108 to 339 atoms): 131 to 1,425 s each on 16 vCPUs (AMD EPYC, Intel Xeon).", "r²SCAN+rVV10 single point of a slab in our DFT code (339 atoms): 517 s on 60 vCPUs (AMD EPYC).", "r²SCAN+rVV10 single point of a slab in our DFT code, 2 runs (108 to 231 atoms): 54 to 241 s each on 16 vCPUs (AMD EPYC)."]}